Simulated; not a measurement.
{"material": "Pna2₁ MgSiN₂(010) on Pbcn Rh₂O₃(100)", "family": "junctions of semiconductors and insulators", "design": {"substrate": "Rh2O3", "film": "MgSiN2", "fit": 1}, "method": "One abrupt interface between two stoichiometric slabs in vacuum, at 0 K, with the film strained to the substrate. Indices are on the axes of each space group's standard setting. Each crystal was relaxed beforehand in r²SCAN+rVV10 in VASP. The learned potential PET-MAD ranked its faces and endings, and with D3 chose the arrangement, and but for magnetic metals and some other magnets set the film's thinning and inner displacements and each slab's far face, which DFT holds as they are. r²SCAN+rVV10 in our DFT code (PAW, 480 eV, dipole correction) relaxed up to 6 Å on each side of the interface, and the same atoms of each slab alone, for up to three pairs of endings. The values are those of the pair with the highest work of separation less the cost of its two cuts, which is the potential's less what the bare slabs gain in DFT. Band edges are those of the unstrained bulk crystals in HSE06, plus any spin–orbit shift from r²SCAN in VASP, lined up by the atoms' potentials in each slab's middle, and followed to the interface along any field there.", "check_against_measurements": {"summary": "The valence offsets were compared with published measurements on 103 pairs, whatever face was measured, and the conduction offsets on 40, many of them derived from measured gaps. They were 0.91 and 0.93 eV off (root mean square). Half of the valence offsets were within 0.38 eV, but 19 missed by over 1 eV, and the worst by 3.9 eV. Sorted afterwards, those with a face that is said to be made neutral by a partly filled plane, or with a warning of a field, did no better than predicting no change, and those with a gap of over 6 eV were about 1.2 eV off. The work and the dipole are unchecked. About a fifth of the library was added after this comparison: most of its magnets, ordered alloys and semimetals, every crystal of over 24 atoms, and those with Pr, Nd or a noble gas.", "properties": {"valence offset": {"bar": "missed, with a mean error in a change of 0.92 eV, against a bar of 0.35 and 1.76 for predicting no change", "least_change_taken_as_resolved": "0.95 eV"}, "conduction offset": {"bar": "missed, with a mean error in a change of 0.70 eV, against a bar of 0.35 and 1.42 for predicting no change", "least_change_taken_as_resolved": "0.95 eV"}}}, "warnings": ["Nothing tests how far the two crystals would react in time, or whether this interface could be grown. Other faces, endings or oxygen contents can give very different values."], "substrate": {"formula": "Rh2O3", "space_group": "Pbcn", "lattice_lengths_A": [7.244, 5.177, 5.38], "face": "(100)", "cells_in_the_ending": 1, "outer_planes_before_relaxing": "O₂, Rh₂ at 0.3 Å, O₂ at 1.1 Å, Rh₂ at 1.9 Å", "on_the_relaxed_bare_face": "each element's outermost atom lies at a depth of 0.0 Å for O and 0.3 Å for Rh", "hse06_gap_eV": 2.56, "r2scan_rvv10_gap_without_spin_orbit_coupling_eV": 0.99, "spin_orbit_coupling_included": true, "bare_ionisation_energy_eV": 6.06, "bare_electron_affinity_eV": 3.5}, "film": {"formula": "MgSiN2", "space_group": "Pna2_1", "lattice_lengths_A": [5.261, 6.445, 4.974], "face": "(010)", "cells_in_the_ending": 1, "outer_planes_before_relaxing": "MgSiN, N at 0.4 Å, MgSiN at 1.7 Å, N at 2.0 Å", "on_the_relaxed_bare_face": "each element's outermost atom lies at a depth of 0.0 Å for N, 0.2 Å for Mg and 0.4 Å for Si", "note": "The lattice lengths are the unstrained crystal's, and the bare levels the strained film's.", "hse06_gap_eV": 5.59, "r2scan_rvv10_gap_without_spin_orbit_coupling_eV": 4.77, "spin_orbit_coupling_included": false, "bare_ionisation_energy_eV": 6.64, "bare_electron_affinity_eV": 1.05}, "fit": "1 cell of MgSiN₂(010) on 1 of Rh₂O₃(100), with [001] along [010], in 27.9 Å² and 118 atoms; the film is strained by +4.1% and +2.3% in the plane and −2.1% along its normal", "values": {"valence_offset_eV": -0.77, "conduction_offset_eV": 2.25, "work_of_separation_J_per_m2": 3.64, "shortest_distance_across_A": 1.77, "interface_dipole_eV": -0.19, "alignment": "straddling (type I), with the lower conduction edge in Rh₂O₃ and the higher valence edge in Rh₂O₃"}, "standard_errors": {"work_of_separation_J_per_m2": 0.1, "valence_offset_eV": 0.02, "conduction_offset_eV": 0.02, "shortest_distance_across_A": 0.01}, "definitions": {"valence_offset_eV": "The film's valence edge less the substrate's.", "conduction_offset_eV": "The film's conduction edge less the substrate's.", "work_of_separation_J_per_m2": "The energy to part the interface into two relaxed slabs, with the film still strained.", "shortest_distance_across_A": "The shortest distance between an atom of the substrate and one of the film.", "interface_dipole_eV": "How far joining raises the film's levels against the substrate's, from where a common vacuum level puts them.", "standard_errors": "Rough allowances for tied endings, a field in a slab, charge in r²SCAN's bands or a semimetal's gap on the k-mesh. They aren't statistical, and leave out the method's own error."}, "search": ["the learned potential PET-MAD, with D3's dispersion, relaxed 32 placings of 2 pairs of endings, and has a work of separation of 3.66 J/m² for this one", "Rh₂O₃ ends, before relaxing and in one cell of its face, in O₂, Rh₂ at 0.3 Å, O₂ at 1.1 Å, Rh₂ at 1.9 Å", "MgSiN₂ ends, before relaxing and in one cell of its face, in MgSiN, N at 0.4 Å, MgSiN at 1.7 Å, N at 2.0 Å"], "other_endings": ["in the same DFT with MgSiN₂ ending in another arrangement of the same planes, which ranks 0.05 J/m² behind: valence offset −0.80 eV, conduction offset +2.22 eV, dipole −0.19 eV and work of separation 3.45 J/m², with a bare ionisation energy of 6.68 eV for MgSiN₂ and Si–O nearest across (its joined cell's furthest atom, of N, moved 0.57 Å)", "another pair of endings ties with the first, in this ranking or in the potential's alone, so its values could have come first"], "bonding": "shortest distance across 1.77 Å (Si–O, the film's atom first); contacts within 1.17 times their covalent radii and 0.7 Å of both atoms' shortest: Si–O 3.6 per nm² at 1.77 Å, Mg–O 3.6 per nm² at 1.97 Å, N–Rh 7.2 per nm² at 2.03–2.15 Å", "structure": {"cell_A": [[5.177, 0.0, 0.0], [0.0, 5.38, 0.0], [0.0, 0.0, 56.0]], "symbols": "O O Rh Rh O O Rh Rh O O O O Rh Rh O O Rh Rh O O O O Rh Rh O O Rh Rh O O O O Rh Rh O O Rh Rh O O O O Rh Rh O O Rh Rh O O O O Rh Rh O O Rh Rh O O O O Rh Rh O O Rh Rh O O N Mg Si N N Si Mg N N Mg Si N N Si Mg N N Mg Si N N Si Mg N N Mg Si N N Si Mg N N Mg Si N N Si Mg N N Mg Si N N Si Mg N", "substrate_atoms": 70, "positions_from_the_learned_potential_A": [[0.54, 2.04, 6.52], [4.63, 4.73, 6.52], [1.22, 0.2, 6.86], [3.96, 2.89, 6.86], [2.32, 4.04, 7.52], [2.85, 1.35, 7.52], [3.86, 5.21, 8.34], [1.31, 2.52, 8.34], [4.62, 3.27, 8.7], [0.55, 0.58, 8.7], [3.13, 0.61, 10.12], [2.04, 3.3, 10.12], [3.87, 2.52, 10.45], [1.3, 5.21, 10.45], [0.26, 1.34, 11.22], [4.92, 4.03, 11.23], [1.3, 2.85, 12.0], [3.88, 0.16, 12.0], [2.04, 4.77, 12.32], [3.14, 2.08, 12.32], [0.55, 2.08, 13.75], [4.63, 4.77, 13.75], [1.29, 0.16, 14.07], [3.88, 2.85, 14.07], [2.33, 4.04, 14.85], [2.85, 1.34, 14.85], [3.88, 5.22, 15.62], [1.29, 2.53, 15.62], [4.63, 3.3, 15.94], [0.55, 0.61, 15.94], [3.14, 0.61, 17.37], [2.04, 3.3, 17.37], [3.88, 2.53, 17.69], [1.3, 5.22, 17.69], [0.26, 1.34, 18.47], [4.92, 4.04, 18.47], [1.3, 2.85, 19.24], [3.88, 0.16, 19.24], [2.04, 4.77, 19.56], [3.14, 2.08, 19.56], [0.55, 2.08, 20.99], [4.63, 4.77, 20.99], [1.29, 0.16, 21.32], [3.88, 2.85, 21.32], [2.33, 4.04, 22.09], [2.85, 1.34, 22.09], [3.88, 5.22, 22.86], [1.29, 2.53, 22.86], [4.63, 3.3, 23.19], [0.55, 0.61, 23.19], [3.14, 0.61, 24.62], [2.04, 3.3, 24.62], [3.88, 2.53, 24.94], [1.3, 5.22, 24.94], [0.26, 1.34, 25.71], [4.92, 4.03, 25.71], [1.3, 2.85, 26.48], [3.88, 0.16, 26.48], [2.03, 4.77, 26.82], [3.15, 2.08, 26.84], [0.55, 2.07, 28.22], [4.6, 4.79, 28.23], [1.29, 0.15, 28.58], [3.88, 2.83, 28.58], [2.33, 4.02, 29.39], [2.87, 1.32, 29.41], [3.94, 5.15, 30.17], [1.3, 2.47, 30.13], [4.59, 3.23, 30.59], [0.59, 0.6, 30.44], [4.47, 2.58, 49.48], [3.64, 0.79, 49.32], [0.85, 2.36, 49.04], [1.61, 0.85, 49.09], [1.58, 3.51, 47.98], [1.08, 5.2, 47.79], [3.68, 3.38, 47.8], [4.5, 5.3, 47.6], [1.91, 0.43, 46.36], [1.13, 2.38, 46.17], [3.67, 0.56, 46.19], [4.14, 2.26, 46.01], [4.15, 4.95, 44.8], [3.68, 3.25, 44.62], [1.13, 5.08, 44.6], [1.92, 3.14, 44.43], [4.5, 2.6, 43.22], [3.72, 0.67, 43.05], [1.09, 2.5, 43.04], [1.56, 0.8, 42.85], [1.56, 3.49, 41.65], [1.09, 5.19, 41.46], [3.72, 3.36, 41.44], [4.5, 5.29, 41.28], [1.92, 0.45, 40.06], [1.13, 2.39, 39.9], [3.68, 0.56, 39.88], [4.15, 2.25, 39.7], [4.15, 4.94, 38.49], [3.68, 3.25, 38.31], [1.13, 5.08, 38.29], [1.92, 3.14, 38.13], [4.5, 2.6, 36.91], [3.71, 0.67, 36.76], [1.09, 2.5, 36.73], [1.55, 0.8, 36.56], [1.56, 3.49, 35.34], [1.09, 5.19, 35.17], [3.73, 3.37, 35.14], [4.51, 5.3, 34.98], [1.92, 0.46, 33.79], [1.13, 2.35, 33.6], [3.66, 0.59, 33.6], [4.21, 2.24, 33.37], [4.11, 4.94, 32.29], [3.66, 3.27, 32.09], [1.12, 4.98, 32.04], [1.98, 3.1, 31.94]], "relaxed_positions_A": [[0.54, 2.04, 6.52], [4.63, 4.73, 6.52], [1.22, 0.2, 6.86], [3.96, 2.89, 6.86], [2.32, 4.04, 7.52], [2.85, 1.35, 7.52], [3.86, 5.21, 8.34], [1.31, 2.52, 8.34], [4.62, 3.27, 8.7], [0.55, 0.58, 8.7], [3.13, 0.61, 10.12], [2.04, 3.3, 10.12], [3.87, 2.52, 10.45], [1.3, 5.21, 10.45], [0.26, 1.34, 11.22], [4.92, 4.03, 11.23], [1.3, 2.85, 12.0], [3.88, 0.16, 12.0], [2.04, 4.77, 12.32], [3.14, 2.08, 12.32], [0.55, 2.08, 13.75], [4.63, 4.77, 13.75], [1.29, 0.16, 14.07], [3.88, 2.85, 14.07], [2.33, 4.04, 14.85], [2.85, 1.34, 14.85], [3.88, 5.22, 15.62], [1.29, 2.53, 15.62], [4.63, 3.3, 15.94], [0.55, 0.61, 15.94], [3.14, 0.61, 17.37], [2.04, 3.3, 17.37], [3.88, 2.53, 17.69], [1.3, 5.22, 17.69], [0.26, 1.34, 18.47], [4.92, 4.04, 18.47], [1.3, 2.85, 19.24], [3.88, 0.16, 19.24], [2.04, 4.77, 19.56], [3.14, 2.08, 19.56], [0.55, 2.08, 20.99], [4.63, 4.77, 20.99], [1.29, 0.16, 21.32], [3.88, 2.85, 21.32], [2.33, 4.04, 22.09], [2.85, 1.34, 22.09], [3.88, 5.22, 22.86], [1.29, 2.53, 22.86], [4.63, 3.3, 23.19], [0.55, 0.61, 23.19], [3.14, 0.61, 24.62], [2.04, 3.3, 24.62], [3.88, 2.53, 24.94], [1.3, 5.22, 24.94], [0.26, 1.34, 25.71], [4.91, 4.04, 25.7], [1.29, 2.85, 26.48], [3.88, 0.16, 26.48], [2.04, 4.76, 26.81], [3.14, 2.08, 26.83], [0.53, 2.07, 28.21], [4.6, 4.79, 28.21], [1.3, 0.15, 28.56], [3.88, 2.84, 28.56], [2.33, 4.02, 29.37], [2.87, 1.33, 29.4], [3.94, 5.15, 30.15], [1.31, 2.47, 30.11], [4.6, 3.24, 30.58], [0.59, 0.62, 30.42], [4.49, 2.59, 49.5], [3.65, 0.8, 49.34], [0.86, 2.36, 49.06], [1.62, 0.85, 49.11], [1.59, 3.51, 48.0], [1.09, 5.2, 47.8], [3.69, 3.39, 47.82], [4.51, 5.3, 47.61], [1.93, 0.44, 46.37], [1.15, 2.38, 46.19], [3.69, 0.56, 46.21], [4.15, 2.26, 46.02], [4.16, 4.95, 44.82], [3.69, 3.25, 44.63], [1.15, 5.08, 44.61], [1.93, 3.15, 44.45], [4.52, 2.61, 43.23], [3.74, 0.67, 43.07], [1.1, 2.5, 43.05], [1.57, 0.81, 42.87], [1.57, 3.5, 41.66], [1.1, 5.19, 41.48], [3.74, 3.36, 41.46], [4.52, 5.3, 41.29], [1.93, 0.46, 40.08], [1.14, 2.39, 39.91], [3.69, 0.56, 39.9], [4.16, 2.26, 39.71], [4.16, 4.95, 38.51], [3.69, 3.25, 38.32], [1.15, 5.08, 38.31], [1.93, 3.15, 38.14], [4.52, 2.61, 36.93], [3.73, 0.68, 36.77], [1.1, 2.5, 36.74], [1.57, 0.8, 36.57], [1.58, 3.49, 35.35], [1.11, 5.2, 35.18], [3.74, 3.37, 35.15], [4.52, 5.31, 34.99], [1.94, 0.47, 33.79], [1.15, 2.36, 33.59], [3.68, 0.59, 33.61], [4.24, 2.25, 33.37], [4.13, 4.95, 32.29], [3.68, 3.28, 32.09], [1.16, 5.0, 32.02], [2.0, 3.1, 31.92]], "largest_force_eV_per_A": 0.036}, "run_times": ["structure search with the learned potential PET-MAD and D3 (118 atoms): 371 s on 16 vCPUs (AMD EPYC).", "r²SCAN+rVV10 potentials and edges of a bulk crystal in our DFT code, 2 runs (16 to 20 atoms): 6 to 10 s each on 16 vCPUs (AMD EPYC).", "HSE06 band edges of a bulk crystal in our DFT code (20 atoms): 6 s on 60 vCPUs (AMD EPYC).", "HSE06 band edges of a bulk crystal in our DFT code (16 atoms): 16 s on 16 vCPUs (AMD EPYC).", "r²SCAN+rVV10 relaxation of a slab in our DFT code, 5 runs (48 to 118 atoms): 47 to 1,709 s each on 16 vCPUs (AMD EPYC, Intel Xeon).", "r²SCAN+rVV10 single point of a slab in our DFT code, 5 runs (48 to 118 atoms): 19 to 196 s each on 16 vCPUs (AMD EPYC, Intel Xeon)."]}